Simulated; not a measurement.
{"title": "Diffusion of Bi through Ta₄N₅, as an interstitial", "series": ["Bi in conducting nitrides, between the sites", "Guests in Ta₄N₅, between the sites"], "method": "Plane-wave PAW DFT in our DFT code, in a neutral periodic cell of the ideal crystal, of fixed size, at 0 K, with no zero-point energy or spin–orbit coupling. The learned potentials PET-MAD-S 1.6 and PET-OMat-S 1.0 proposed starting structures, and give none of the values. r²SCAN relaxed them with quicker settings: a 2×2×2 k-mesh, a smearing of 0.2 eV, coarser grids, larger cores for a host's late metals, and plane waves that fade out around 390 eV. r²SCAN's energies are single points at those structures, on a 5×5×5 mesh (interpolated from a coarser one) with that cutoff at 510 eV and a search for lower electronic and magnetic states, and are extrapolated from a smearing of 0.1 eV to none. PBEsol, RPBE and optB86b-vdW gave single points on the coarse mesh, with spin only where r²SCAN has moments and with those structures stretched to each one's own lattice, and take r²SCAN's correction for the mesh. Tantalum has 13 valence electrons.", "search": "As the barrier was high, each potential first led a narrow search of its own. Since a low form had been set aside, a wider search let a displaced atom go about 6.2 Å from the guest, in place of 4.7. That one is kept, and with the quicker settings its highest saddle lay 0.32 eV lower in r²SCAN. In it the potential found 41 forms and tried 146 paths between them. Over all the searches, r²SCAN made 98 relaxations, screened the saddles that could matter by single points, and made 80 climbing-image elastic bands, from bent starts. No saddle's vibrations were calculated. The search lets the guest push out a host atom that stays near, but adds no other defect to the ideal crystal. This is diffusion through the perfect lattice, while in a real film grain boundaries are often much faster.", "definitions": "The migration barrier is the highest saddle of the lowest path found on which the guest can travel without end, over the defect's lowest form. The highest saddle over the guest's own element is the solution energy plus the barrier. The guest comes from rhombohedral Bi. A relaxation volume is by how much the defect would swell the crystal at a fixed shape (which the bulk modulus also assumes), and directions are on the conventional cell's three axes.", "known_errors": "Interstitials' barriers in compounds haven't been checked against measurements. In tests, a final mesh 1.6 times as dense moved 9 barriers by 0.01 eV on average (0.4% of their size, and 0.03 eV at most), and 21 vacancies' formation energies by 0.03 eV on average (1.4% of their size, and 0.13 eV at most). Cells of twice the size moved 14 barriers by 0.09 eV on average (3.0% of their size, and 0.39 eV at most), and 12 vacancies' formation energies by 0.07 eV on average (2.3% of their size, and 0.29 eV at most). VASP in our DFT code's place moved 7 barriers by 0.01 eV on average (0.3% of their size, and 0.02 eV at most), and 4 vacancies' formation energies by 0.01 eV on average (0.3% of their size, and 0.02 eV at most). The search can miss a lower path or form. Of 53 routes that a test searched again, twice as hard and with other potentials, 4 ended with a saddle or a resting form over 0.1 eV lower, and 2 with one that much higher, by up to 23% of the barrier. ", "host": {"name": "Ta₄N₅", "structure": "rock salt with ordered vacancies on a fifth of the metal sites", "space_group": "I4/m (87)", "r²SCAN lattice constants, Å": [6.864, 6.864, 4.267], "r²SCAN bulk modulus, GPa": 311, "supercell": "135 sites, at least 12.6 Å from their images", "formation energy, eV per atom": {"r²SCAN": -1.26, "PBEsol": -1.26, "RPBE": -0.89, "optB86b-vdW": -1.26}, "r²SCAN mean Bader charges, e": {"Ta": 2.19, "N": -1.75}, "r²SCAN chemical potentials, in eV from the pure elements'": {"Ta-rich": {"Ta": 0.0, "N": -2.27}, "N-rich (where Ta vacancies cost nothing)": {"Ta": -1.96, "N": -0.7}}}, "values": {"migration barrier, eV": {"r²SCAN": 4.86, "PBEsol": 4.8, "RPBE": 4.53, "optB86b-vdW": 4.68}, "solution energy, eV": {"r²SCAN": 7.89, "PBEsol": 7.62, "RPBE": 7.7, "optB86b-vdW": 7.54}, "highest saddle over the guest's own element, eV": {"r²SCAN": 12.75, "PBEsol": 12.42, "RPBE": 12.22, "optB86b-vdW": 12.22}, "directions": "That barrier is for travel along [0 0 1] or any equivalent.", "migration barrier in all three dimensions (an upper bound), eV": {"r²SCAN": 5.01, "PBEsol": 5.19, "RPBE": 4.78, "optB86b-vdW": 5.0}, "with the guest never resting on a host atom's site": {"lowest such form over the lowest of all, eV": {"r²SCAN": 1.13, "PBEsol": 0.66, "RPBE": 0.9, "optB86b-vdW": 0.74}, "migration barrier from that form, eV": {"r²SCAN": 4.4, "PBEsol": 4.86, "RPBE": 4.33, "optB86b-vdW": 4.77}}, "agreement": "r²SCAN, PBEsol, RPBE and optB86b-vdW put the migration barrier from 4.53 to 4.86 eV, a spread of 7% of r²SCAN's value."}, "rates": {"about": "Each is log₁₀ of a rate in s⁻¹, as ν exp(−E/kT) with that functional's energy. ν is 3.6 THz, the frequency in a sine-shaped well of the limiting hop's r²SCAN height, length and mass. That leaves out the entropy and the number of equivalent hops, which can add two or more decades, and an error of 0.1 eV is 0.75 decades at 400 °C.", "one interstitial's passages over the highest saddle": {"100 °C": {"r²SCAN": -53.1, "PBEsol": -52.3, "RPBE": -48.6, "optB86b-vdW": -50.6}, "400 °C": {"r²SCAN": -23.8, "PBEsol": -23.4, "RPBE": -21.3, "optB86b-vdW": -22.4}, "800 °C": {"r²SCAN": -10.3, "PBEsol": -10.0, "RPBE": -8.7, "optB86b-vdW": -9.4}}}, "the lowest form, in r²SCAN": {"form": "The guest is on a site of Ta, 0.49 Å from its centre. Empty or shared site: Ta (2.5 Å from the guest). An atom of Ta (3.1 Å from the guest) lies off the sites, 2.09 Å from an atom of N. An atom of Ta (4.2 Å from the guest) lies off the sites, 2.05 Å from an atom of N.", "guest's nearest atoms' distances, Å": {"N": [2.14, 2.21, 2.28, 2.45, 2.45, 2.57]}, "guest's Bader charge, e": 1.72, "guest's Bader volume, Å³": 15.4, "guest's moment, μB": 0.0, "relaxation volume, Å³": 21.7, "atoms around the guest (x y z from it, Å)": "N 2.09 -0.23 -0.41; N -0.56 0.33 2.11; N -1.28 -1.87 -0.26; N -0.40 0.27 -2.40; N 0.51 2.39 -0.27; N -2.38 0.93 -0.23; Ta -1.04 -1.98 1.97; Ta 1.71 -0.49 -2.54; Ta 0.17 2.46 1.91; Ta 2.62 1.77 -0.23; Ta -1.05 -1.90 -2.44; Ta -2.51 1.07 1.83; N 1.00 -2.52 1.91; Ta 0.13 2.41 -2.35; N 2.30 1.75 1.89; Ta -3.31 -1.03 -0.21"}, "the highest saddle, in r²SCAN": {"on a hop in which": "an atom of Ta moves 2.93 Å", "guest's nearest atoms' distances, Å": {"N": [2.13, 2.25, 2.27, 2.42, 2.45, 2.49]}, "guest's Bader charge, e": 1.64, "guest's Bader volume, Å³": 14.8, "guest's moment, μB": 0.01, "relaxation volume, Å³": 28.8, "atoms around the guest (x y z from it, Å)": "N -0.84 -1.94 0.28; N -0.10 0.55 -2.18; N 2.20 -0.44 0.38; N -0.14 0.39 2.38; N -2.20 1.05 0.22; N 0.61 2.40 0.26; Ta 1.22 -2.64 0.15; Ta -2.77 -1.14 0.27; Ta -2.21 0.91 -2.03; Ta 1.94 -0.29 2.46; Ta 2.72 1.68 0.46; Ta 0.38 2.69 -1.83; N 1.27 -2.42 -1.86; Ta -2.25 0.91 2.39; Ta 0.73 2.37 2.38; Ta -1.59 3.03 0.31; Ta 1.85 0.75 -2.86"}, "path": {"about": "Energies here are r²SCAN's with the quicker settings, over form A, which is the lowest with the final ones. These hops can be repeated without end, and each round advances the guest by 2.13 Å along [0 0 1] on average.", "forms": {"A": {"energy, eV": 0.0, "form": "The guest is on a site of Ta, 0.49 Å from its centre. Empty or shared site: Ta (2.5 Å from the guest). An atom of Ta (3.1 Å from the guest) lies off the sites, 2.09 Å from an atom of N. An atom of Ta (4.2 Å from the guest) lies off the sites, 2.05 Å from an atom of N."}, "B": {"energy, eV": 0.43, "form": "The guest is on a site of Ta, 0.19 Å from its centre. An atom of Ta (3.3 Å from the guest) lies off the sites, 2.17 Å from an atom of N."}, "C": {"energy, eV": 1.75, "form": "The guest lies off the sites, 2.03 Å from the nearest. Empty or shared site: Ta (2.8 Å from the guest). An atom of Ta (4.9 Å from the guest) lies off the sites, 2.04 Å from an atom of N."}, "D": {"energy, eV": 3.25, "form": "The guest lies off the sites, 1.4 Å from the nearest. Empty or shared sites: N (1.4 Å from the guest), Ta (2.1 Å from the guest), Ta (2.3 Å from the guest). An atom of N (2.1 Å from the guest) lies off the sites, 1.94 Å from an atom of Ta. An atom of Ta (3.8 Å from the guest) lies off the sites, 2.0 Å from an atom of N. An atom of Ta (4.6 Å from the guest) lies off the sites, 2.07 Å from an atom of N."}, "E": {"energy, eV": 1.75, "form": "The guest lies off the sites, 1.82 Å from the nearest. Empty or shared sites: Ta (2.4 Å from the guest), Ta (2.6 Å from the guest). An atom of Ta (4.5 Å from the guest) lies off the sites, 2.02 Å from an atom of N. An atom of Ta (4.9 Å from the guest) lies off the sites, 2.04 Å from an atom of N."}, "F": {"energy, eV": 1.18, "form": "The guest is on a site of Ta, 0.45 Å from its centre. Empty or shared site: Ta (2.6 Å from the guest). An atom of Ta (3.2 Å from the guest) lies off the sites, 2.03 Å from an atom of N. An atom of Ta (4.8 Å from the guest) lies off the sites, 2.03 Å from an atom of N."}, "G": {"energy, eV": 2.35, "form": "The guest lies off the sites, 1.15 Å from the nearest. Empty or shared sites: N (1.1 Å from the guest), Ta (1.5 Å from the guest), Ta (2.1 Å from the guest). An atom of N (2.1 Å from the guest) lies off the sites, 2.0 Å from an atom of Ta. An atom of Ta (3.6 Å from the guest) lies off the sites, 1.99 Å from an atom of N. An atom of Ta (4.1 Å from the guest) lies off the sites, 2.0 Å from an atom of N."}, "H": {"energy, eV": 1.3, "form": "The guest is on a site of Ta, 0.47 Å from its centre. Empty or shared site: Ta (2.5 Å from the guest). An atom of Ta (3.2 Å from the guest) lies off the sites, 2.16 Å from an atom of N. An atom of Ta (5.0 Å from the guest) lies off the sites, 2.14 Å from an atom of N."}, "I": {"energy, eV": 0.5, "form": "The guest is on a site of Ta, 0.12 Å from its centre. An atom of Ta (3.3 Å from the guest) lies off the sites, 2.17 Å from an atom of N."}, "J": {"energy, eV": 0.73, "form": "The guest is on a site of Ta, 0.58 Å from its centre. Empty or shared site: Ta (2.4 Å from the guest). An atom of Ta (3.5 Å from the guest) lies off the sites, 2.17 Å from an atom of N. An atom of Ta (4.8 Å from the guest) lies off the sites, 2.14 Å from an atom of N."}}, "hops": [{"from": "B", "to": "C", "in which": "the guest moves 2.79 Å", "top, eV": 3.69}, {"from": "C", "to": "D", "in which": "an atom of Ta moves 1.87 Å", "top, eV": null, "note": "Its top wasn't converged in DFT, but was judged to lie below the highest."}, {"from": "D", "to": "E", "in which": "an atom of Ta moves 1.46 Å", "top, eV": null, "note": "Its top wasn't converged in DFT, but was judged to lie below the highest."}, {"from": "E", "to": "F", "in which": "the guest moves 2.26 Å", "top, eV": null, "note": "Its top wasn't converged in DFT, but was judged to lie below the highest."}, {"from": "F", "to": "G", "in which": "an atom of N moves 1.52 Å and the guest moves 1.08 Å", "top, eV": null, "note": "Its top wasn't converged in DFT, but was judged to lie below the highest."}, {"from": "G", "to": "H", "in which": "an atom of N moves 1.46 Å and the guest moves 1.06 Å", "top, eV": null, "note": "Its top wasn't converged in DFT, but was judged to lie below the highest."}, {"from": "H", "to": "I", "in which": "an atom of Ta moves 2.93 Å", "top, eV": 4.72}, {"from": "I", "to": "H", "in which": "an atom of Ta moves 2.93 Å", "top, eV": 4.72}, {"from": "H", "to": "G", "in which": "an atom of N moves 1.46 Å and the guest moves 1.06 Å", "top, eV": null, "note": "Its top wasn't converged in DFT, but was judged to lie below the highest."}, {"from": "G", "to": "F", "in which": "an atom of N moves 1.52 Å and the guest moves 1.08 Å", "top, eV": null, "note": "Its top wasn't converged in DFT, but was judged to lie below the highest."}, {"from": "F", "to": "E", "in which": "the guest moves 2.26 Å", "top, eV": null, "note": "Its top wasn't converged in DFT, but was judged to lie below the highest."}, {"from": "E", "to": "D", "in which": "an atom of Ta moves 1.46 Å", "top, eV": null, "note": "Its top wasn't converged in DFT, but was judged to lie below the highest."}, {"from": "D", "to": "C", "in which": "an atom of Ta moves 1.87 Å", "top, eV": null, "note": "Its top wasn't converged in DFT, but was judged to lie below the highest."}, {"from": "C", "to": "B", "in which": "the guest moves 2.79 Å", "top, eV": 3.69}, {"from": "B", "to": "J", "in which": "an atom of Ta moves 2.85 Å", "top, eV": 4.55}, {"from": "J", "to": "J", "in which": "the guest moves 1.8 Å", "top, eV": 1.62}, {"from": "J", "to": "B", "in which": "an atom of Ta moves 2.85 Å", "top, eV": 4.55}]}, "run_times": ["r²SCAN relaxation of the perfect supercell, in our DFT code (135 atoms): 188 s on 16 vCPUs (AMD EPYC).", "r²SCAN single points at the full cutoff, on the fine mesh with a search for lower electronic states, and on the coarse mesh, in our DFT code (135 atoms): 647 s on 16 vCPUs (AMD EPYC).", "single points in PBEsol, RPBE, optB86b-vdW, in our DFT code (135 atoms): 196 s on 8 vCPUs (AMD EPYC).", "relaxations of a reference crystal or molecule in each functional, in our DFT code, 8 runs (1 to 9 atoms): 5 to 170 s each on 8 vCPUs (AMD EPYC).", "a search for forms and paths with the learned potential PET-MAD-S 1.6, which only proposes structures, 2 runs (136 atoms): 3,024 to 4,593 s each on 8 vCPUs (AMD EPYC, Intel Xeon).", "a stretch of the search for the lowest path, which is many r²SCAN relaxations and elastic bands, in our DFT code, 3 runs (136 atoms): 785 to 1,028 s each on one H100.", "a search for forms and paths with the learned potential PET-OMat-S 1.0, which only proposes structures (136 atoms): 5,296 s on 8 vCPUs (AMD EPYC).", "r²SCAN single points at the full cutoff, on the fine mesh with a search for lower electronic states, and on the coarse mesh, in our DFT code, 7 runs (136 atoms): 34 to 66 s each on one H100.", "single points in PBEsol, RPBE, optB86b-vdW, in our DFT code (136 atoms): 120 s on one H100."]}